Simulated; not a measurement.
{"series": "Wet etching by OH⁻, with 3 further water molecules: Ga(OH)₂(H₂O) bound to a metal through O", "what_changes": "the group that leaves", "about": "These values are gathered from the members' own records, and the series may have further members that aren't given here. A pair of members is compared in the methods that have both. The methods disagree on it if two put it in opposite orders, each by more than any stated margin, and it's otherwise too close to tell if one is within that margin. Signs are counted likewise. A percentage is null where the mean size is within the margin. Agreement between methods doesn't show that they're right.", "quantities": [{"quantity": "the free-energy barrier at 25 °C, in kJ/mol, as the largest rise from the separate reactants, their complex or an intermediate", "methods_and_checks": ["Each cluster is a free molecule, whose name gives the bond that breaks after a dash, or as atoms 1 and 2 of its SMILES, and one step's rate isn't a film's etch rate. The functionals' values are def2-TZVPD single points by PySCF 2.15.1, in SMD water unless another continuum is named, on B3LYP-D4's structures, which a learned potential proposed, and with B3LYP-D4's vibrations. Any CCSD(T) is Psi4 1.11's DLPNO, with MP2's correction to the basis limit and ωB97M-V's solvation. The separate reactants are the cluster alone, and the etchant with its waters, each at 1 mol/L but for water, which is pure. Every method's barrier is along the path whose top is the lowest found by ωB97M-V, though it may start from a minimum beside that path, and every method's highest free energy is on that same path, which needn't be the lowest by the other methods. These calculations missed their check against measurements. ωB97M-V's barriers are 13 kJ/mol (17%) off on average for molecules in water, and order 49 of 53 clearly different pairs rightly, but its differences are about as far off as the measured ones are large. Against films' etch rates it's 27 kJ/mol (30%) off for Si, Ge and their compounds, and 44 (54%) too low for metals' oxides. It orders only 24 of 35 clear pairs of films rightly, and wrongly makes nitride faster than silica in dilute HF, and Ge slower than Si in H₂O₂.", "A metal starts with at most four neighbours here, fewer than it has in many solids, and so may react far more easily than its film. Its levels include its uptake of water, which is taken to be fast, so they aren't like for like with a nonmetal's. It can take up only the case's own few waters, which it shares with any second metal, so it may still have too few.", "Water's own path also runs in such a bath, so a barrier above water's doesn't mean that this etchant slows the step."], "members": [{"member": "Ga(OH)₂(H₂O)–OGa(OH)₂(H₂O)", "note": "Hydrolysis. The cluster's form has OH(Ga) and OH(Ga)(Ga) in place of the named form's O(Ga)(Ga) and OH₂(Ga), since none was found that is clearly lower by ωB97M-V.", "ωB97M-V": 28.1, "PBE0-D3(BJ)": 30.5, "r²SCAN-D4": 25.9, "LC-ωPBE-D3(BJ)": 29.6, "ωB97M-V in C-PCM": 25.5}, {"member": "Ga(OH)₂(H₂O)–OZn(OH)(H₂O)₂", "note": "Hydrolysis. The cluster's form has OH(Ga) and OH(Ga)(Zn) in place of the named form's O(Ga)(Zn) and OH₂(Ga), since none was found that is clearly lower by ωB97M-V.", "ωB97M-V": 27.1, "PBE0-D3(BJ)": 30.4, "r²SCAN-D4": 24.8, "LC-ωPBE-D3(BJ)": 28.5, "ωB97M-V in C-PCM": 26.7}, {"member": "Ga(OH)₂(H₂O)–OSn(OH)₃", "note": "Hydrolysis.", "ωB97M-V": 22.2, "LC-ωPBE-D3(BJ)": 23.8, "ωB97M-V in C-PCM": 27.6}]}, {"quantity": "the path's highest free energy above the separate reactants at 25 °C, in kJ/mol", "methods_and_checks": ["Each cluster is a free molecule, whose name gives the bond that breaks after a dash, or as atoms 1 and 2 of its SMILES, and one step's rate isn't a film's etch rate. The functionals' values are def2-TZVPD single points by PySCF 2.15.1, in SMD water unless another continuum is named, on B3LYP-D4's structures, which a learned potential proposed, and with B3LYP-D4's vibrations. Any CCSD(T) is Psi4 1.11's DLPNO, with MP2's correction to the basis limit and ωB97M-V's solvation. The separate reactants are the cluster alone, and the etchant with its waters, each at 1 mol/L but for water, which is pure. Every method's barrier is along the path whose top is the lowest found by ωB97M-V, though it may start from a minimum beside that path, and every method's highest free energy is on that same path, which needn't be the lowest by the other methods. These calculations missed their check against measurements. ωB97M-V's barriers are 13 kJ/mol (17%) off on average for molecules in water, and order 49 of 53 clearly different pairs rightly, but its differences are about as far off as the measured ones are large. Against films' etch rates it's 27 kJ/mol (30%) off for Si, Ge and their compounds, and 44 (54%) too low for metals' oxides. It orders only 24 of 35 clear pairs of films rightly, and wrongly makes nitride faster than silica in dilute HF, and Ge slower than Si in H₂O₂.", "A metal starts with at most four neighbours here, fewer than it has in many solids, and so may react far more easily than its film. Its levels include its uptake of water, which is taken to be fast, so they aren't like for like with a nonmetal's. It can take up only the case's own few waters, which it shares with any second metal, so it may still have too few.", "Water's own path also runs in such a bath, so a barrier above water's doesn't mean that this etchant slows the step."], "members": [{"member": "Ga(OH)₂(H₂O)–OGa(OH)₂(H₂O)", "ωB97M-V": -27.7, "PBE0-D3(BJ)": -24.6, "r²SCAN-D4": -34.3, "LC-ωPBE-D3(BJ)": -17.9, "ωB97M-V in C-PCM": -52.2}, {"member": "Ga(OH)₂(H₂O)–OZn(OH)(H₂O)₂", "ωB97M-V": -3.4, "PBE0-D3(BJ)": -1.8, "r²SCAN-D4": -11.7, "LC-ωPBE-D3(BJ)": 3.6, "ωB97M-V in C-PCM": -18.1}, {"member": "Ga(OH)₂(H₂O)–OSn(OH)₃", "ωB97M-V": -94.6, "PBE0-D3(BJ)": -75.3, "r²SCAN-D4": -100.6, "LC-ωPBE-D3(BJ)": -83.0, "ωB97M-V in C-PCM": -112.2}], "agreement": {"margin": 4.0, "all methods": {"on_each_member's_sign": {"agree": 2, "disagree": 0, "too_close_to_tell": 1}, "on_each_pair's_order": {"agree": 3, "disagree": 0}}, "PBE0-D3(BJ) against ωB97M-V": {"on_each_member's_sign": {"agree": 2, "disagree": 0, "too_close_to_tell": 1}, "on_each_pair's_order": {"agree": 3, "disagree": 0}, "mean_difference": 8.0, "mean_absolute_difference_as_percent_of_the_mean_size": 19.1, "mean_absolute_difference_in_changes_between_members_as_percent_of_their_mean_size": 19.4}, "r²SCAN-D4 against ωB97M-V": {"on_each_member's_sign": {"agree": 2, "disagree": 0, "too_close_to_tell": 1}, "on_each_pair's_order": {"agree": 3, "disagree": 0}, "mean_difference": -6.97, "mean_absolute_difference_as_percent_of_the_mean_size": 16.6, "mean_absolute_difference_in_changes_between_members_as_percent_of_their_mean_size": 2.5}, "LC-ωPBE-D3(BJ) against ωB97M-V": {"on_each_member's_sign": {"agree": 2, "disagree": 0, "too_close_to_tell": 1}, "on_each_pair's_order": {"agree": 3, "disagree": 0}, "mean_difference": 9.47, "mean_absolute_difference_as_percent_of_the_mean_size": 22.6, "mean_absolute_difference_in_changes_between_members_as_percent_of_their_mean_size": 5.0}, "ωB97M-V in C-PCM against ωB97M-V": {"on_each_member's_sign": {"agree": 2, "disagree": 0, "too_close_to_tell": 1}, "on_each_pair's_order": {"agree": 3, "disagree": 0}, "mean_difference": -18.9, "mean_absolute_difference_as_percent_of_the_mean_size": 45.2, "mean_absolute_difference_in_changes_between_members_as_percent_of_their_mean_size": 10.7}}}]}